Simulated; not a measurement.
{"reaction": "Ir(acac)3 + HI → Ir(acac)2I + Hacac", "what": "Protolysis in the gas: the I of HI takes the place of acac on Ir, and that leaves with its H.", "abbreviations": {"Hacac": "acetylacetone (enol), C5H8O2", "acac": "acetylacetonate, C5H7O2"}, "about": "One reaction of two uncharged molecules in the gas. The first is a precursor for atomic layer or chemical vapour deposition, a fragment of one or the product of its earlier exchanges, and the other a co-reactant, etchant, by-product or radical that it may meet. Such reactions run where doses overlap, and are only analogues of those on a surface. The reaction was listed by rule, so the same pair may react faster in another way, and its molecules may never have been made. Each is taken as a monomer, though some, such as BH3 and many of Al's, dimerise. Formulas show which atoms are joined, and no multiple bonds.", "method": {"program": "PySCF 2.15.1, in Gaussian basis sets with density fitting. Elements beyond Kr have scalar-relativistic core potentials, and lighter ones no relativity.", "search": "The learned potential OrbMol-v2 searched each molecule's shapes, conformers and spins. It sought the path from random guesses with the bonds half made, and by drawing the free molecules together, and followed each saddle down on both sides. Isomers of one complex are taken to interconvert freely.", "structures": "The lowest few forms of each molecule and the lowest path's saddles were relaxed in ωB97X-D3(BJ), in def2-TZVP with def2-SVP on C and H. So were that path's intermediates, and the reactants' complex and the deepest one where the potential binds them by over 34 kJ/mol, in one whole spin. That functional also gave the harmonic vibrations (by finite differences), the dipoles, the Mayer bond orders and the Hirshfeld charges, whose free atoms are spherical, spin-restricted Hartree–Fock ones.", "energies": "Single points on those structures in def2-TZVPD, with no counterpoise correction. ωB97M-V is the main method, and each molecule has the spin that is lowest in it. Open shells are unrestricted, and so is a singlet saddle, pair's complex or molecule with a partly filled d shell, where ωB97X-D3(BJ) finds that lower. Those states were tested for stability only in that functional, from which the others start. The d⁰ molecules of Cr, Ru and Os were tested too, unless a doubt says otherwise, but are taken as open shells only where all four functionals prefer that by 8 kJ/mol or more, since exact exchange favours it. Other singlet molecules are restricted and untested. r²SCAN has no exact exchange, and usually puts barriers too low. Spin–orbit coupling is left out, but for the levels of free O, OH and halogen atoms, which are from separate first-order PBE0 runs in our DFT code.", "thermal_terms": "Ideal gases at 1 bar, of rigid rotors with unscaled harmonic vibrations, each in one conformer. The entropy of modes under about 100 cm⁻¹ is damped by Grimme's formula. All the methods share these terms.", "rates": "Transition-state theory from the free reactants over each saddle, with Eckart's tunnelling. That is in series with their meeting, as hard spheres 5 Å across, and with the products' parting, by detailed balance with such a meeting (or for a single product, with its falling apart at kT/h). They're forward rates, in the limit of high pressure, with any complex in a steady state. An error of 10 kJ/mol changes one eightfold at 300 °C. The shared entropies' error can be tenfold too, and isn't in the spread."}, "known_errors": ["Against measurements on small molecules, ωB97M-V missed three of our five marks. Its reaction enthalpies are off by 7 kJ/mol on average (8%) in 27 cases with no transition metal, which passed, and by 20 (24%) in 14 with one, which missed. Its 16 rates of abstraction are off threefold on average, which passed. Its 12 other rates are off twentyfold, and their changes between like cases by 106%, which missed. The worst are its only two of transition metals: Ti(NMe2)4 with NH3 is ten million times too slow, for no known reason, and Fe(CO)4 with H2, which changes spin, 20,000 times too fast. Its 20 activation energies are off by 7 kJ/mol (42%), which missed. In that order CCSD(T), which lacks that Ti case, is off by 6%, 16%, elevenfold, eightfold and 21%. Four more cases have no calculated rate. Nearly all the rates are of silanes and germanes, and none is of Mo, W, Ru, Rh or Ir, nor of an exchange between centres, a silylation, an addition to an oxo or a transfer of O.", "In 47 random cases with a rate, most of them small, a separate search from other random starts gave one over ten times higher in 1 (2%), by 300,000 times, and over ten times lower in 2.", "DFT refines only the potential's lowest saddle for a stage, unless that fails. "], "molecules": {"Ir(acac)3": {"spin": "singlet", "reacting_bonds": ["Ir–O 2.01 Å, order 0.56; summed over that group's 2 donor atoms, 1.12"], "charges_e": ["Ir +0.36"], "dipole_D": 0.0, "symmetry_number": 6}, "HI": {"spin": "singlet", "reacting_bonds": ["H–I 1.61 Å, order 0.99"], "dipole_D": 0.51, "symmetry_number": 1}, "Ir(acac)2I": {"spin": "singlet", "reacting_bonds": ["Ir–I 2.52 Å, order 1.07"], "charges_e": ["Ir +0.31"], "dipole_D": 2.17, "symmetry_number": 2}, "Hacac": {"spin": "singlet", "reacting_bonds": ["H–O 1.01 Å, order 0.86"], "dipole_D": 3.23, "symmetry_number": 1}}, "reaction_enthalpy_at_298_K_kJ_mol": {"ωB97M-V": 54.0, "PW6B95-D3(BJ)": 42.2, "PBE0-D3(BJ)": 42.1, "r²SCAN-D4": 62.2, "range": "20.1 kJ/mol, 40% of their mean size", "signs": "agree"}, "of_which_zero_point_kJ_mol": 10.6, "reaction_entropy_at_298_K_J_mol_K": 54.9, "ωB97M-V_reaction_free_energy_at_1_bar_kJ_mol": {"100 °C": 33.0, "200 °C": 27.0, "300 °C": 21.1, "400 °C": 15.2}, "paths": [{"whole_spin": "singlet", "tries": 232, "path": "The lowest found. A lower one may exist.", "stages": [{"imaginary_mode_cm-1": "124i", "enthalpy_over_the_free_reactants_at_298_K_kJ_mol": {"ωB97M-V": 89.5, "PW6B95-D3(BJ)": 88.6, "PBE0-D3(BJ)": 87.5, "r²SCAN-D4": 89.3, "range": "2.0 kJ/mol, 2% of their mean size", "signs": "agree"}, "of_which_zero_point_kJ_mol": 13.6, "entropy_at_298_K_J_mol_K": -140.7, "parting": ["Ir–O 2.08 Å, order 0.44; summed over that group's 2 donor atoms, 0.55", "H–I 2.20 Å, order 0.26"], "forming": ["Ir–I 3.47 Å, order 0.29", "H–O 1.01 Å, order 0.78"], "charge_on_the_first_reactants_atoms_e": 0.36, "structure_Å": "Ir 0.00 0.00 0.00; C 3.64 1.87 1.51; H 4.53 1.30 1.20; H 3.92 2.93 1.55; H 3.31 1.53 2.50; C 2.54 1.66 0.49; O 1.48 1.14 0.91; C 2.80 2.06 -0.86; H 3.83 2.27 -1.14; C 1.81 2.26 -1.79; C 2.08 2.60 -3.22; H 1.64 1.81 -3.85; H 1.57 3.54 -3.48; H 3.15 2.68 -3.42; O 0.54 2.19 -1.40; C -3.04 1.96 2.26; H -3.39 1.82 3.29; H -2.68 2.99 2.13; H -3.88 1.81 1.56; C -1.93 1.01 1.89; O -1.42 1.21 0.76; C -1.55 -0.01 2.80; H -2.09 -0.04 3.75; C -0.55 -0.96 2.62; C -0.26 -1.97 3.71; H -0.91 -1.82 4.59; H -0.41 -2.98 3.31; H 0.79 -1.88 4.00; O 0.20 -1.12 1.59; C -2.53 -3.09 -1.41; H -2.33 -4.15 -1.65; H -2.98 -2.61 -2.30; H -3.24 -3.01 -0.58; C -1.27 -2.34 -1.09; O -1.48 -1.23 -0.49; C -0.03 -2.85 -1.49; H -0.05 -3.81 -2.00; C 1.22 -2.22 -1.39; C 2.43 -2.87 -2.01; H 2.68 -2.31 -2.92; H 3.28 -2.79 -1.32; H 2.25 -3.92 -2.27; O 1.46 -1.10 -0.83; I -1.01 0.32 -3.30; H -0.07 1.95 -2.17"}], "lowest_complexes_found": [{"what": "the products' complex", "enthalpy_over_the_free_reactants_at_298_K_kJ_mol": {"ωB97M-V": -53.5, "PW6B95-D3(BJ)": -52.1, "PBE0-D3(BJ)": -57.3, "r²SCAN-D4": -46.5, "range": "10.8 kJ/mol, 21% of their mean size", "signs": "agree"}, "entropy_at_298_K_J_mol_K": -130.2, "parting": ["Ir–O 2.07 Å, order 0.38", "H–I 3.32 Å, order 0.00"], "forming": ["Ir–I 2.61 Å, order 0.83", "H–O 0.99 Å, order 0.90"], "charge_on_the_first_reactants_atoms_e": 0.16}]}], "rates": {"°C": [100, 200, 300, 400], "log10_rate_constant_cm3_per_molecule_and_s": {"ωB97M-V": [-26.3, -23.5, -21.7, -20.4], "PW6B95-D3(BJ)": [-26.2, -23.4, -21.6, -20.3], "PBE0-D3(BJ)": [-26.0, -23.3, -21.5, -20.3], "r²SCAN-D4": [-26.3, -23.5, -21.7, -20.4], "range": [0.3, 0.2, 0.2, 0.1]}, "ωB97M-V_log10_chance_per_collision": [-16.7, -13.9, -12.1, -10.9], "ωB97M-V_limited_at_300_°C_by": "a saddle", "ωB97M-V_tunnelling_factor_at_the_highest_saddle": [1.0, 1.0, 1.0, 1.0]}, "run_times": ["search over shapes, conformers and spins, with the learned potential OrbMol-v2, 2 runs (30 to 43 atoms): 143 to 371 s each on 16 vCPUs (AMD EPYC).", "ωB97X-D3(BJ) relaxations and vibrations, and single points in four functionals, in PySCF (43 atoms): 17,334 s on 32 vCPUs (AMD EPYC).", "search over shapes, conformers and spins, with the learned potential OrbMol-v2, 2 runs (2 to 15 atoms): 7 to 67 s each on 4 vCPUs (AMD EPYC, Intel Xeon).", "ωB97X-D3(BJ) relaxations and vibrations, and single points in four functionals, in PySCF (2 atoms): 11 s on 4 vCPUs (AMD EPYC).", "ωB97X-D3(BJ) relaxations and vibrations, and single points in four functionals, in PySCF (30 atoms): 9,845 s on 16 vCPUs (AMD EPYC).", "ωB97X-D3(BJ) relaxations and vibrations, and single points in four functionals, in PySCF (15 atoms): 399 s on 8 vCPUs (AMD EPYC).", "search for a reaction's path, with the learned potential OrbMol-v2 (45 atoms): 5,429 s on 16 vCPUs (AMD EPYC).", "ωB97X-D3(BJ) saddle search and vibrations, and single points in four functionals, in PySCF (45 atoms): 17,283 s on 32 vCPUs (AMD EPYC).", "ωB97X-D3(BJ) relaxation of a complex, its vibrations, and single points in four functionals, in PySCF (45 atoms): 21,749 s on 32 vCPUs (AMD EPYC).", "search for a reaction's path, with the learned potential OrbMol-v2 (45 atoms): 3,539 s on 32 vCPUs (AMD EPYC)."]}